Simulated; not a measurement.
{"formula": "La2Ni2Sn", "space_group": "C2/c", "property": "Bader charges", "method": {"name": "r²SCAN, with Bader's analysis of the density", "program": "our DFT code", "known_error": "In our tests on over 100 crystals, our DFT code's and VASP's mean charges of an element differed by 0.01 e in the median, and by about 0.3 e at most, in perchlorates, where our DFT code's match a calculation with all the electrons."}, "notes": ["A Bader charge is not an oxidation state: in a salt it's usually smaller, and in an alloy it also counts how the atoms share the space.", "Our own script averages the atoms' charges, and gives any maximum of the density on a bond between two like atoms of a non-metal or metalloid to those atoms.", "Electrons between the atoms, as in an electride, count as an atom's unless the density has a maximum there.", "The values leave out spin–orbit coupling."], "caution": "The crystal's structure or ground state is in some doubt; see the notes after the results.", "structure": {"cell": {"a": 9.983, "b": 5.653, "c": 8.193, "beta": 105.83}, "sites": [["La", "8f", 0.148, 0.159, 0.1514], ["Ni", "8f", 0.1435, 0.3576, 0.4994], ["Sn", "4e", 0, 0.6561, 0.25]], "relaxed_in": "r²SCAN", "starting_structure": "a guess, made by putting other elements into a known structure and scaling its cell"}, "values": {"mean_charges_e": {"La": 1.27, "Ni": -0.81, "Sn": -0.92}, "mean_basin_volumes_Å3": {"La": 22.8, "Ni": 18.7, "Sn": 28.2}}, "ground_state": {"method": "r²SCAN", "program": "our DFT code", "energy_above_hull_meV_per_atom": 52, "magnetic_order": "none"}, "notes_on_the_results": {"notes": ["The remaining notes are on the crystal's structure and ground state.", "Another structure of this formula, one built by analogy with a form of Pr₂Ni₂Sn, in space group Immm, lies 6 meV per atom below the crystal."]}, "run_times": {"this_property": ["Our DFT code, r²SCAN single point with Bader charges (10 atoms, 405 k-points): 21 s on 16 vCPUs (Intel Xeon)."]}}